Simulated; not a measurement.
{"formula": "Cm4Se7S", "space_group": "P1", "property": "orbital make-up of the electronic states", "method": {"name": "r²SCAN, with Löwdin's projections of the states", "program": "our DFT code", "known_error": "In our tests on 61 crystals, our DFT code and VASP agreed within 0.05 eV on a centre and 1 point on a share nine times in ten, but another choice of orbitals often changes a share by 10 to 60% of itself, and typically moves a centre by 0.1 eV, or by 0.3 for an early metal's d and 0.7 for a metal's p."}, "notes": ["Our DFT code projects the states on free atoms' orbitals, made orthogonal by Löwdin's method, and our own script averages over energy, so counts and shares are approximate.", "A shell's centre is the mean energy of the middle 80% of its filled states, over all its element's atoms, and its marks are the means around their 10% and 90% points. Its count includes its share of the bonds, so a formally empty shell has one too.", "Energies are from the valence-band top, and states are counted down to −12 eV, or −17 for Cm 6d, Se 4p and S 3p. A shell may have gaps between its marks, so its centre is a mean and needn't be a level. Weight in a distant band can pull a mark far out, and the centre too.", "In reality the 5f states of Cm are much changed by spin–orbit coupling and by correlation, which are left out, so their figures are only a rough guide.", "The shares of the highest filled and the lowest empty state are means over any states that are degenerate with them. Those within 0.3 eV can differ, since a flatter band nearby can outweigh that state.", "The rest of the states lies in shells that aren't named, such as most elements' outer s, or in no orbital, as between the atoms. Most metals' empty p shells aren't projected on, so their neighbours' counts and shares take in part of that weight.", "The d shell of Cm is wide enough to take in part of the neighbours' states, so its weight in the filled states can be too high.", "These states are calculated without spin–orbit coupling, which would split Se 4p.", "The remaining notes are on the crystal's structure and ground state.", "Nearly all the compounds of Cm from which the hull is built are copies of like elements' compounds, so a missing competing phase is likelier than usual.", "r²SCAN can choose the wrong magnetic order, or give one to a crystal that really has none."], "caution": "The crystal's structure or ground state is in some doubt; see the notes after the results.", "structure": {"cell": {"a": 4.13, "b": 8.326, "c": 8.355, "alpha": 90.15, "beta": 90.03, "gamma": 89.95}, "sites": [["Cm", "1a", 0, 0, 0], ["Cm", "1a", 0.0499, 0.4997, 0.0101], ["Cm", "1a", 0.4845, 0.7613, 0.5611], ["Cm", "1a", 0.5605, 0.249, 0.5601], ["Se", "1a", 0.0313, 0.5016, 0.6524], ["Se", "1a", 0.0909, 0.2445, 0.2868], ["Se", "1a", 0.4599, 0.0077, 0.2802], ["Se", "1a", 0.5145, 0.753, 0.9146], ["Se", "1a", 0.5306, 0.2513, 0.9145], ["Se", "1a", 0.583, 0.5099, 0.2829], ["Se", "1a", 0.951, 0.7474, 0.2862], ["S", "1a", 0.0114, 0.0008, 0.6511]], "relaxed_in": "r²SCAN", "starting_structure": "a guess, made by putting other elements into another crystal's structure, with its cell estimated from like compounds, by learned potentials and a fit to DFT's volumes"}, "values": {"filled_shells": {"Cm 6d": {"electrons_per_atom": 1.9, "centre_eV": null, "lower_mark_eV": null, "upper_mark_eV": -1.9}, "Cm 5f": {"electrons_per_atom": 7.1, "centre_eV": -3.74, "lower_mark_eV": -4.0, "upper_mark_eV": -3.1}, "Se 4p": {"electrons_per_atom": 4.4, "centre_eV": -3.28, "lower_mark_eV": -5.6, "upper_mark_eV": -1.4}, "S 3p": {"electrons_per_atom": 4.7, "centre_eV": -3.12, "lower_mark_eV": -4.6, "upper_mark_eV": -1.7}}, "shares_within_0.3_eV_of_the_valence_band_top_percent": {"Se 4p": 82, "Cm 5f": 7, "Cm 6d": 5, "S 3p": 1, "the rest": 6}, "shares_within_0.3_eV_of_the_conduction_band_bottom_percent": {"Cm 6d": 76, "Cm 5f": 11, "Se 4p": 6, "the rest": 7}, "shares_of_the_highest_filled_state_percent": {"Se 4p": 82, "Cm 5f": 7, "Cm 6d": 5, "S 3p": 1, "the rest": 6}, "shares_of_the_lowest_empty_state_percent": {"Cm 6d": 87, "Cm 5f": 5, "Se 4p": 1, "the rest": 7}}, "ground_state": {"method": "r²SCAN", "program": "our DFT code", "energy_above_hull_meV_per_atom": 8, "magnetic_order": "antiferromagnetic"}, "notes_on_the_results": {"notes": ["Part of Cm 6d lies far down, among the s bands, which pull its lower mark down to −13.1 eV, and can pull its centre too, which comes out at −4.66 eV, so neither is given as a value.", "The remaining notes are on the crystal's structure and ground state.", "In r²SCAN, a gap as narrow as this crystal's is often half the real one, or less."]}, "run_times": {"this_property": ["Our DFT code, r²SCAN single point with density of states (24 atoms, 84 k-points, 392-point k-mesh for the density of states, spin-polarised): 19 min on 16 vCPUs (Intel Xeon)."]}}